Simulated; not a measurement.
{"formula": "CaY4Si3O13", "space_group": "P6_3", "property": "Bader charges", "method": {"name": "r²SCAN, with Bader's analysis of the density", "program": "our DFT code", "known_error": "In our tests on over 100 crystals, our DFT code's and VASP's mean charges of an element differed by 0.01 e in the median, and by about 0.3 e at most, in perchlorates, where our DFT code's match a calculation with all the electrons."}, "notes": ["Sites are numbered by element in the order of the structure's list, and are given only where an element's atoms differ by 0.05 e or more.", "A Bader charge is not an oxidation state: in a salt it's usually smaller, and in an alloy it also counts how the atoms share the space.", "Our own script averages the atoms' charges, and gives any maximum of the density on a bond between two like atoms of a non-metal or metalloid to those atoms.", "The remaining notes are on the crystal's structure and ground state.", "The gap in r²SCAN is typically 20 to 30% too narrow, by our tests."], "values": {"mean_charges_e": {"Ca": 1.63, "Y": 2.3, "Si": 3.3, "O": -1.59}, "charges_of_unlike_sites_e": {"O1": -1.43, "O2": -1.6, "O3": -1.6, "O4": -1.62, "O5": -1.61}, "mean_basin_volumes_Å3": {"Ca": 11.4, "Y": 12.5, "Si": 2.7, "O": 14.4}}, "structure": {"cell": {"a": 9.346, "c": 6.79}, "sites": [["Ca", "2b", "1/3", "2/3", 0.0006], ["Y", "2b", "1/3", "2/3", 0.4972], ["Y", "6c", 0.0031, 0.7661, 0.2471], ["Si", "6c", 0.0273, 0.6288, 0.7493], ["O", "2a", 0, 0, 0.2445], ["O", "6c", 0.0893, 0.751, 0.558], ["O", "6c", 0.0914, 0.7547, 0.9364], ["O", "6c", 0.1255, 0.5261, 0.7402], ["O", "6c", 0.1705, 0.4865, 0.2561]], "relaxed_in": "r²SCAN", "starting_structure": "a guess, made by putting other elements into another crystal's structure, and relaxing or resizing it with learned potentials"}, "ground_state": {"method": "r²SCAN", "program": "our DFT code", "energy_above_hull_meV_per_atom": 0, "magnetic_order": "none"}, "run_times": {"this_property": ["Our DFT code, r²SCAN single point with Bader charges (42 atoms, 96 k-points): 29 s on 16 vCPUs (AMD EPYC)."]}}